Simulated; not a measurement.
{"property": "segregation of a dopant, solute or vacancy to a planar fault", "host": "Ru", "host_structure": "hcp", "fault": "top of the slip by 1/3[1 -1 0 0] on (0 0 0 1)", "guest": "a vacancy of Ru", "series": ["Guests on sites of Ru at the top of the slip by 1/3[1 -1 0 0] on (0 0 0 1) in hcp Ru"], "definition": "A segregation energy is that of the cell with the guest at a site, less that with it at the reference, 9.7 Å from the fault's middle. A negative one means that the fault binds the guest. The crystal has slipped by 0.56 of the vector, where its energy is highest, so a negative one lowers the barrier to slip.", "method": "r²SCAN, with plane waves and PAW, in a fixed periodic cell of 120 sites, in which the faults lie 21 Å apart and the guest 9.4 Å from its images. The learned potential PET-MAD, which knows no charge, relaxed 15 starts, with the guest or its neighbours pushed off each site. r²SCAN relaxed every atom, from each ideal site, keeping each start's symmetry, with each atomic plane's centre held sideways. The plane waves faded out smoothly about a cutoff of 450 eV, with Gaussian smearing of 0.2 eV, and energies are taken to zero width. It was relaxed on 4×4×1 k-points, and its energy is on 7×7×2. The DFT code's search for lower electronic states ran on each final structure, on the coarser mesh, and included magnetic ones. PBEsol and RPBE repeated the main sites as single points on r²SCAN's structures, at 360 and 360 eV. The structures were scaled by 0.996 for PBEsol and 1.011 for RPBE, which brings the pure host to that functional's own volume. There is no spin–orbit coupling, and no vibration or temperature. Neighbours are listed out to 3.22 Å, or to 1.22 times the nearest one's distance if that is more.", "known_errors": "These segregation energies haven't been checked against measurements. Wider or longer cells, or denser k-meshes, moved the energies of ten substitutional solutes in nonmagnetic elemental metals by 0.005 eV (5%) on average, and at most by 0.02. Larger cells weren't tried in compounds. A search with three times the starts and no symmetry changed one of 13 cases drawn at random, none of them an interstitial, by over 0.01 eV. That was Ni in TiN, by 0.06, which can leave its site in several directions. A metal's expansion is an estimate, corrected by the finer mesh's stress and a guessed stiffness, and can differ by 0.05 Å from its relaxed structure's.", "doubts": ["Some of these results are doubtful; see the notes after them."], "segregation_energy_on_the_site_nearest_the_fault's_middle_eV": {"r2SCAN": -0.605, "PBEsol": -0.61, "RPBE": -0.56}, "agreement": "The methods agree on the sign. They span 0.05, or 8% of their mean size.", "sites": [{"height_ang": -1.15, "segregation_energy_eV": {"r2SCAN": -0.605, "PBEsol": -0.61, "RPBE": -0.56}, "r2SCAN": {"without_the_guest": {"neighbours_ang": "3 Ru at 2.618, 2 Ru at 2.673, 6 Ru at 2.704, 1 Ru at 3.219", "bader_charge_e": -0.02}, "neighbours_ang": "2 Ru at 2.567, 2 Ru at 2.591, 1 Ru at 2.605, 2 Ru at 2.685, 2 Ru at 2.709, 2 Ru at 2.747, 1 Ru at 3.219", "segregation_on_the_coarser_mesh_eV": -0.548}}, {"height_ang": -3.25, "segregation_energy_eV": {"r2SCAN": -0.045, "PBEsol": -0.029, "RPBE": -0.033}, "r2SCAN": {"without_the_guest": {"neighbours_ang": "3 Ru at 2.618, 3 Ru at 2.633, 6 Ru at 2.704", "bader_charge_e": 0.02}, "neighbours_ang": "1 Ru at 2.501, 2 Ru at 2.553, 3 Ru at 2.612, 4 Ru at 2.685, 2 Ru at 2.690", "segregation_on_the_coarser_mesh_eV": -0.005}}, {"height_ang": -5.37, "segregation_energy_eV": {"r2SCAN": 0.007}, "r2SCAN": {"without_the_guest": {"neighbours_ang": "3 Ru at 2.633, 3 Ru at 2.654, 6 Ru at 2.704", "bader_charge_e": 0.0}, "neighbours_ang": "3 Ru at 2.595, 1 Ru at 2.622, 2 Ru at 2.628, 6 Ru at 2.693", "segregation_on_the_coarser_mesh_eV": 0.049}}, {"height_ang": -7.52, "segregation_energy_eV": {"r2SCAN": -0.079}, "r2SCAN": {"without_the_guest": {"neighbours_ang": "3 Ru at 2.643, 3 Ru at 2.654, 6 Ru at 2.704", "bader_charge_e": -0.01}, "neighbours_ang": "3 Ru at 2.616, 3 Ru at 2.626, 6 Ru at 2.695", "segregation_on_the_coarser_mesh_eV": -0.083}}, {"height_ang": 9.65, "role": "the reference", "stands_at_eV": 0.0, "r2SCAN": {"without_the_guest": {"neighbours_ang": "3 Ru at 2.636, 3 Ru at 2.643, 6 Ru at 2.704", "bader_charge_e": 0.0}, "neighbours_ang": "3 Ru at 2.608, 3 Ru at 2.618, 6 Ru at 2.688"}}], "relaxation_volume_at_the_reference_from_the_cell's_pressure_r2SCAN_ang3": -4.2, "clean_fault_r2SCAN": {"energy_mJ_per_m2": 1026, "expansion_along_the_normal_ang": 0.11, "volume_for_each_site_ang3": 13.57}, "perfect_crystal_r2SCAN": {"space_group": "P6_3/mmc (194)", "unstrained_cell_to_which_the_indices_refer": {"a_ang": 2.704, "b_ang": 2.704, "c_ang": 4.263, "alpha": 90.0, "beta": 90.0, "gamma": 120.0}, "bulk_modulus_at_fixed_shape_and_sites_GPa": 338}, "structures_r2SCAN": {"about": "The atoms are those nearest the guest, in Å from it, with z along the fault's normal.", "cell_ang": [[8.113, -4.684, 0.0], [0.0, 9.368, 0.0], [0.0, 0.874, 21.427]], "at_a_height_of_-1.15_ang": ["Ru -1.318 -0.761 -2.067", "Ru 1.318 -0.761 -2.067", "Ru -1.326 0.099 2.224", "Ru 1.326 0.099 2.224", "Ru 0.000 1.539 -2.101", "Ru -1.355 -2.318 0.036", "Ru 1.355 -2.318 0.036", "Ru 1.357 2.345 0.012", "Ru -1.357 2.345 0.012", "Ru 2.747 -0.006 -0.009", "Ru -2.747 -0.006 -0.009", "Ru 0.000 -2.267 2.286", "Ru 0.000 2.425 2.277", "Ru 0.000 -3.108 -2.080", "Ru 2.689 1.552 -2.091", "Ru -2.689 1.552 -2.091", "Ru -2.710 -2.241 2.307", "Ru 2.710 -2.241 2.307", "Ru 0.000 0.001 -4.208", "Ru 2.700 2.428 2.295", "Ru -2.700 2.428 2.295", "Ru 0.000 0.874 4.381", "Ru -2.705 -3.124 -2.101", "Ru 2.705 -3.124 -2.101", "Ru -1.350 3.906 -2.105", "Ru 0.000 4.673 0.002", "Ru 4.050 2.335 0.001", "Ru -4.050 2.335 0.001", "Ru -1.344 -1.460 4.392", "Ru 1.344 -1.460 4.392"], "at_the_reference": ["Ru 0.000 -1.524 2.116", "Ru 1.320 0.762 2.117", "Ru -1.320 0.762 2.117", "Ru 1.323 0.763 -2.127", "Ru 0.000 -1.528 -2.126", "Ru -1.323 0.763 -2.127", "Ru -1.345 -2.327 0.001", "Ru 1.345 -2.327 0.001", "Ru 1.343 2.328 -0.001", "Ru 2.688 -0.001 0.000", "Ru -2.688 -0.001 0.000", "Ru -1.343 2.328 -0.001", "Ru 0.000 3.111 2.109", "Ru -2.695 -1.555 2.110", "Ru 2.695 -1.555 2.110", "Ru -2.695 -1.555 -2.118", "Ru 2.695 -1.555 -2.118", "Ru 0.000 3.114 -2.120", "Ru 0.000 -0.001 4.241", "Ru 0.000 -0.001 -4.264", "Ru 2.708 3.125 2.119", "Ru -2.708 3.125 2.119", "Ru 1.352 -3.909 2.120", "Ru -1.352 -3.908 -2.129", "Ru 1.352 -3.908 -2.129", "Ru -2.708 3.125 -2.128", "Ru 4.055 2.341 0.000", "Ru 0.000 -4.682 0.001", "Ru -4.055 2.341 0.000"]}, "notes_on_the_results": {"doubts": ["The two farthest sites differ by 0.079 eV, or 13% of the largest energy near the fault, so the reference is that uncertain."]}, "run_times": ["r²SCAN relaxation of the perfect crystal, in the DFT code (2 atoms): 19 s on 8 vCPUs (AMD EPYC).", "r²SCAN single points of the perfect crystal, in the DFT code (10 atoms): 38 s on 8 vCPUs (AMD EPYC).", "r²SCAN relaxations and single points along a slip, in the DFT code, 2 runs (10 atoms): 110 to 1,107 s each on 16 vCPUs (AMD EPYC).", "a search of a guest's sites and forms on the learned potential PET-MAD (120 atoms): 51 s on 16 vCPUs (AMD EPYC).", "r²SCAN runs of the wide cell without a guest, in the DFT code, 2 runs (120 atoms): 179 to 1,197 s each on 16 vCPUs (AMD EPYC).", "r²SCAN relaxation and single point of a guest at one site, in the DFT code, 5 runs (119 atoms): 2,294 to 3,628 s each on 16 vCPUs (AMD EPYC, Intel Xeon).", "PBEsol search for the perfect crystal's volume, in the DFT code (2 atoms): 7 s on 8 vCPUs (AMD EPYC).", "PBEsol single points on r²SCAN's structures, in the DFT code, 3 runs (119 atoms): 693 to 798 s each on 16 vCPUs (AMD EPYC).", "RPBE search for the perfect crystal's volume, in the DFT code (2 atoms): 9 s on 8 vCPUs (AMD EPYC).", "RPBE single points on r²SCAN's structures, in the DFT code, 3 runs (119 atoms): 732 to 873 s each on 16 vCPUs (AMD EPYC)."]}